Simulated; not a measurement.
{"formula": "CsPmCdTe3", "space_group": "Cmcm", "property": "effective masses", "method": {"name": "r²SCAN+rVV10 without spin–orbit coupling or phonons, as the bare bands' conductivity masses, averaged over each edge's carriers at 300 K", "program": "Our DFT code and BoltzTraP2 26.3.1", "known_error": "We have no test with 4f electrons in the core, and in our tests against HSE06 with spin–orbit coupling, r²SCAN's mean masses were 8% off for the electrons of 12 semiconductors and 13% off for the holes of nine, which were mostly too light."}, "notes": ["A carrier's mass is the harmonic mean over directions.", "The distance to the next band is the least at one k-point, among the states within 0.1 eV of the edge.", "Spin–orbit coupling on its heavy atoms can change the masses markedly.", "Real 4f levels, which are left out, can lie within the gap, and then take the place of a band edge.", "Coordinates of k are in the reciprocal axes of the conventional cell.", "The remaining notes are on the crystal's structure and ground state.", "Pm is calculated as trivalent, with its 4f electrons held in the core, so their moment and levels are left out. Its PAW file is pslibrary's, regenerated with an added f projector that was set by agreement with VASP.", "The gap in r²SCAN+rVV10 is typically 20 to 30% too narrow, by our tests.", "With spin–orbit coupling a gap in r²SCAN+rVV10 is usually too narrow, so it needn't be nearer the real one than the gap without.", "The ground state's values with spin–orbit coupling are our DFT code's without it, plus the changes that VASP finds in r²SCAN, since our DFT code can't add it with our PAW files that hold 4f electrons in the core."], "caution": "The crystal's structure or ground state is in some doubt; see the notes after the results.", "values": {"electron_mass_mₑ": 0.58, "electron_masses_by_direction_mₑ": {"along a": 0.25, "along c": 1.4, "along b": 2.0}, "electron_density_of_states_mass_mₑ": 0.82, "effective_density_of_conduction_states_at_300_K_per_cm3": 1.9e+19, "conduction_bottom_at": "zone-boundary point k = (0, 1, 0)", "distance_to_the_next_conduction_band_eV": 0.14, "hole_mass_mₑ": 0.5, "hole_masses_by_direction_mₑ": {"along a": 0.21, "along c": 1.4, "along b": 1.9}, "hole_density_of_states_mass_mₑ": 0.76, "effective_density_of_valence_states_at_300_K_per_cm3": 1.7e+19, "valence_top_at": "Γ", "distance_to_the_next_valence_band_eV": 0.06}, "structure": {"cell": {"a": 4.564, "b": 16.717, "c": 11.952}, "sites": [["Cs", "4c", 0, 0.2523, 0.25], ["Pm", "4a", 0, 0, 0], ["Cd", "4c", 0, 0.5401, 0.25], ["Te", "4c", 0, 0.935, 0.25], ["Te", "8f", 0, 0.3727, 0.5501]], "relaxed_in": "r²SCAN+rVV10", "starting_structure": "a guess, made by putting other elements into another crystal's structure, and relaxing or resizing it with learned potentials"}, "ground_state": {"method": "r²SCAN+rVV10", "program": "our DFT code", "energy_above_hull_meV_per_atom": 0, "magnetic_order_without_4f_moments": "none"}, "notes_on_the_results": {"notes": ["The remaining notes are on the crystal's structure and ground state.", "The ground state's band edges weren't searched for again with spin–orbit coupling, so its gap with that may be too wide."]}, "run_times": {"this_property": ["Our DFT code, r²SCAN+rVV10 single point with band energies, 6 runs (12 atoms, 24 k-points): from 11 s (bands at 28 k-points) to 43 s (bands at 320 k-points) on 16 vCPUs (Intel Xeon), summing to 2.9 min.", "BoltzTraP2, band interpolation and Boltzmann transport (12 atoms, 6 bands, 545 irreducible k-points): 10 s on 4 vCPUs (AMD EPYC).", "Together these used 47 vCPU-minutes."]}}